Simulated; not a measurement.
{"title": "A surface atom takes a neighbour's end group (the surface: diamond(111), with one F on each top C atom; the site: 1; the atom's end groups: F₃; the atom's bonds to the solid: 1; the earlier steps: 2 × F₂; the group that moves: F)", "sort": "a surface atom takes a neighbour's end group", "series": [{"series": "A surface atom takes a neighbour's end group (the atom's end groups: F₃; the atom's bonds to the solid: 1; the earlier steps: 2 × F₂; the group that moves: F)", "what_changes": "the surface and its site", "here": "diamond(111), with one F on each top C atom; site 1; (*C)CF₃"}], "method": "The structures were to be converged with r²SCAN+rVV10 on a slab, in VASP 6.6.1, after any search for them with a learned potential.", "no_result": "The potential found no product of an earlier step that holds together. ", "run_times": ["r²SCAN+rVV10 relaxation in VASP, with the learned potential PET-MAD choosing the steps (128 atoms): 2,823 s on 32 vCPUs (AMD EPYC).", "r²SCAN+rVV10 single point in VASP, after a rough start in RPBE (128 atoms): 578 s on 32 vCPUs (AMD EPYC).", "search for the lowest product with the learned potential PET-MAD and D3(BJ) (130 atoms): 347 s on 16 vCPUs (AMD EPYC)."]}